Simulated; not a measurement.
{"formula": "V3MoS8", "space_group": "Cm", "property": "phonon spectrum", "method": {"name": "harmonic phonons by finite displacements in r²SCAN+rVV10", "program": "The DFT code for the forces and phonopy 4.13 for the interpolation, with our own scripts for the force constants and sums", "known_error": "In our tests on crystals that r²SCAN makes magnetic metals, the highest optical frequency at Γ, without any longitudinal shift, was typically 4% from the measured one and at worst 19% (12 crystals), but it gave a stable ferromagnet (hcp Co) a large imaginary mode in two programs."}, "notes": ["The force constants are from frozen waves at 12 distinct wavevectors, on a superlattice that is at least 11 Å across. The softest waves were calculated again with more k-points.", "The electrons are smeared by 0.15 eV, which weakens any anomaly that comes from the Fermi surface.", "The sums over the modes are given whether or not the crystal survives to each temperature, and leave out anharmonicity, thermal expansion, the electrons' part and the spins' part.", "The k-points can move a metal's low modes far: in our tests a denser mesh raised one by half in one metal, and made a large imaginary one real in another.", "The spectrum is that of this magnetic state, and weak moments that the real metal lacks could hide an instability.", "An instability that the Fermi surface causes between the calculated wavevectors could be missed, as could a weak one to a uniform strain.", "The Debye temperature is that of a Debye spectrum with the same mean frequency, and can lie far from the usual one, which rests on the sound waves.", "The dispersion's lines are in the reciprocal axes of the conventional cell, and run from Γ up to the wave that doubles the primitive cell. A point with * is interpolated, which is least sure for the lowest branches, and can make a real mode imaginary.", "Wavevectors q are in the reciprocal axes of the conventional cell.", "The remaining notes are on the crystal's structure and ground state.", "Without a U, r²SCAN+rVV10 can turn an insulating sulfide or selenide with moments into a metal, as r²SCAN did GaV₄S₈ in our tests, though most such metals had no gap in HSE06 either.", "r²SCAN+rVV10 can give a metal moments that are too large, or that the real one lacks, and can choose the wrong order."], "caution": "Some of these results are doubtful; see the notes after them.", "values": {"has_imaginary_modes": false, "highest_frequency_cm-1": 442, "optical_frequencies_at_gamma_cm-1": [34, 34, 59, 157, 165, 171, 172, 186, 211, 211, 239, 248, 251, 267, 295, 295, 318, 321, 323, 327, 343, 345, 359, 359, 376, 386, 387, 391, 399, 404, 419, 436, 442], "frequencies_at_zone_boundary_cm-1": {"q = (1, 0, 0)": [22, 22, 25, 25, 39, 44, 156, 164, 172, 172, 185, 211, 211, 239, 248, 251, 267, 295, 295, 318, 318, 326, 326, 343, 345, 359, 359, 377, 387, 388, 390, 398, 403, 419, 438, 439], "q = (1, 0, 1/2)": [81, 89, 92, 106, 108, 119, 121, 127, 157, 195, 195, 197, 231, 231, 260, 269, 269, 275, 291, 312, 324, 327, 329, 352, 357, 357, 361, 370, 391, 392, 397, 403, 405, 407, 412, 413], "q = (0, 0, 1/2)": [82, 90, 91, 105, 108, 120, 120, 126, 157, 193, 195, 197, 231, 231, 260, 268, 269, 276, 291, 312, 325, 327, 327, 352, 357, 357, 361, 370, 390, 392, 399, 401, 403, 409, 412, 413], "q = (1/2, 1/2, 0)": [151, 151, 158, 178, 184, 189, 204, 206, 207, 211, 240, 240, 272, 273, 288, 294, 297, 298, 306, 307, 307, 317, 329, 329, 338, 338, 342, 357, 357, 358, 365, 369, 394, 404, 409, 410], "q = (1/2, 1/2, 1/2)": [156, 157, 158, 167, 167, 173, 173, 184, 215, 227, 248, 249, 267, 268, 276, 289, 296, 296, 314, 321, 321, 326, 327, 333, 342, 343, 345, 345, 348, 361, 378, 379, 399, 412, 419, 420]}, "dispersion_cm-1": {"(ζ, 0, 0)": {"ζ = 0": [0, 0, 0, 34, 34, 59, 157, 165, 171, 172, 186, 211, 211, 239, 248, 251, 267, 295, 295, 318, 321, 323, 327, 343, 345, 359, 359, 376, 386, 387, 391, 399, 404, 419, 436, 442], "ζ = 1/2*": [13, 13, 22, 31, 31, 55, 157, 165, 172, 172, 185, 211, 211, 239, 248, 251, 267, 295, 295, 318, 319, 325, 327, 343, 345, 359, 359, 376, 387, 387, 391, 399, 403, 419, 437, 441], "ζ = 1": [22, 22, 25, 25, 39, 44, 156, 164, 172, 172, 185, 211, 211, 239, 248, 251, 267, 295, 295, 318, 318, 326, 326, 343, 345, 359, 359, 377, 387, 388, 390, 398, 403, 419, 438, 439]}, "(0, ζ, 0)": {"ζ = 0": [0, 0, 0, 34, 34, 59, 157, 165, 171, 172, 186, 211, 211, 239, 248, 251, 267, 295, 295, 318, 321, 323, 327, 343, 345, 359, 359, 376, 386, 387, 391, 399, 404, 419, 436, 442], "ζ = 1/2*": [151, 152, 158, 178, 184, 189, 204, 206, 207, 210, 240, 241, 272, 273, 288, 295, 295, 298, 306, 307, 307, 317, 329, 329, 338, 338, 342, 357, 358, 358, 365, 369, 394, 404, 409, 410], "ζ = 1": [22, 22, 25, 25, 39, 44, 156, 164, 172, 172, 185, 211, 211, 239, 248, 251, 267, 295, 295, 318, 318, 326, 326, 343, 345, 359, 359, 377, 387, 388, 390, 398, 403, 419, 438, 439]}, "(0, 0, ζ)": {"ζ = 0": [0, 0, 0, 34, 34, 59, 157, 165, 171, 172, 186, 211, 211, 239, 248, 251, 267, 295, 295, 318, 321, 323, 327, 343, 345, 359, 359, 376, 386, 387, 391, 399, 404, 419, 436, 442], "ζ = 1/4*": [37, 58, 63, 71, 101, 107, 135, 148, 152, 157, 196, 217, 231, 243, 252, 255, 256, 293, 296, 317, 320, 329, 330, 346, 350, 354, 359, 379, 380, 381, 396, 401, 405, 418, 424, 431], "ζ = 1/2": [82, 90, 91, 105, 108, 120, 120, 126, 157, 193, 195, 197, 231, 231, 260, 268, 269, 276, 291, 312, 325, 327, 327, 352, 357, 357, 361, 370, 390, 392, 399, 401, 403, 409, 412, 413]}}, "density_of_states": {"bin_width_cm-1": 25, "percent_of_modes": [0, 1, 2, 2, 3, 5, 7, 5, 5, 5, 7, 8, 10, 10, 12, 7, 10, 1]}, "mean_frequency_cm-1": 278, "mean_frequency_by_element_cm-1": {"V": 272, "Mo": 218, "S": 288}, "debye_temperature_of_the_mean_frequency_K": 534, "widest_gap_cm-1": 0, "zero_point_energy_meV_per_atom": 51.7, "vibrational_free_energy_meV_per_atom": {"50 K": 52, "100 K": 50, "200 K": 40, "298 K": 22, "600 K": -74, "1000 K": -258}, "vibrational_entropy_J_per_K_mol_atoms": {"50 K": 1.1, "100 K": 4.7, "200 K": 14.0, "298 K": 21.8, "600 K": 37.8, "1000 K": 50.2}, "isochoric_heat_capacity_J_per_K_mol_atoms": {"50 K": 2.5, "100 K": 8.8, "200 K": 17.8, "298 K": 21.2, "600 K": 23.9, "1000 K": 24.6}, "isochoric_specific_heat_at_298_K_J_per_g_K": 0.504, "mean_on_site_force_constant_N_per_m": {"V": 258, "Mo": 341, "S": 172}, "rms_displacement_along_one_axis_at_298_K_Å": {"V": 0.077, "Mo": 0.072, "S": 0.083}, "rms_displacement_along_one_axis_at_0_K_Å": {"V": 0.04, "Mo": 0.034, "S": 0.047}, "rms_displacement_by_axis_at_298_K_Å": {"V": {"a": 0.095, "b": 0.066, "c": 0.066}, "Mo": {"a": 0.087, "b": 0.062, "c": 0.064}, "S": {"a": 0.09, "b": 0.078, "c": 0.079}}}, "structure": {"cell": {"a": 24.151, "b": 3.174, "c": 5.515, "beta": 94.37}, "sites": [["V", "2a", 0, 0, 0], ["V", "2a", 0.2506, 0, 0.7456], ["V", "2a", 0.5001, 0, 0.5], ["Mo", "2a", 0.7506, 0, 0.2528], ["S", "2a", 0.0616, 0, 0.3535], ["S", "2a", 0.1879, 0, 0.0574], ["S", "2a", 0.3134, 0, 0.0993], ["S", "2a", 0.4388, 0, 0.8125], ["S", "2a", 0.5615, 0, 0.8537], ["S", "2a", 0.6885, 0, 0.5696], ["S", "2a", 0.8129, 0, 0.611], ["S", "2a", 0.9388, 0, 0.3129]], "relaxed_in": "r²SCAN+rVV10", "starting_structure": "a guess, made by putting other elements into another crystal's structure, and relaxing or resizing it with learned potentials"}, "ground_state": {"method": "r²SCAN+rVV10", "program": "dft", "energy_above_hull_meV_per_atom": 26, "magnetic_order": "ferromagnetic", "kind_of_order_is_decided_in_this_method": false}, "notes_on_the_results": {"notes": ["The zone's boundary is listed only where a wave doubles the cell. The softest mode there has 47% of its kinetic energy on S, 32% on Mo and 21% on V, and moves the atoms mostly along c.", "The spectrum has no gap wider than 6 cm⁻¹.", "The displacements are rough, since they rest on long waves that slide layers, chains or molecules past one another.", "The forces are those of its calculated ferromagnetic order at 0 K.", "The remaining notes are on the crystal's structure and ground state.", "The magnetic order is undecided, since the lowest states are too close to rank with confidence."]}, "run_times": {"this_property": ["r²SCAN+rVV10 single point, 380 runs (spin-polarised): from 28 s (12 atoms, 288 k-points) to 13 min (72 atoms, 48 k-points) on 16 vCPUs, summing to 30 h.", "phonopy, phonon spectrum and thermal properties from given force constants (12 atoms): 1 s on 4 vCPUs (AMD EPYC).", "phonopy, phonon density of states from given force constants (12 atoms): 1 s on 4 vCPUs (AMD EPYC).", "phonopy, phonon dispersion from given force constants (12 atoms): 1 s on 4 vCPUs (AMD EPYC).", "Together these used 483 vCPU-hours."]}}